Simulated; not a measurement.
{"formula": "La4Zr3O12", "space_group": "P-1", "property": "orbital make-up of the electronic states", "method": {"name": "r²SCAN, with Löwdin's projections of the states", "program": "our DFT code", "known_error": "In our tests on 61 crystals, our DFT code and VASP agreed within 0.05 eV on a centre and 1 point on a share nine times in ten, but another choice of orbitals often changes a share by 10 to 60% of itself, and typically moves a centre by 0.1 eV, or by 0.3 for an early metal's d and 0.7 for a metal's p."}, "notes": ["Our DFT code projects the states on free atoms' orbitals, made orthogonal by Löwdin's method, and our own script averages over energy, so counts and shares are approximate.", "A shell's centre is the mean energy of the middle 80% of its filled states, over all its element's atoms, and its marks are the means around their 10% and 90% points. Its count includes its share of the bonds, so a formally empty shell has one too.", "What a shell has below the lowest energy that is counted, as in the 2s bands of N, O and F, is left out, so its count can be short.", "Energies are from the valence-band top, and states are counted down to −12 eV. A shell may have gaps between its marks, so its centre is a mean and needn't be a level. Weight in a distant band can pull a mark far out, and the centre too.", "The shares of the highest filled and the lowest empty state are means over any states that are degenerate with them. Those within 0.3 eV can differ, since a flatter band nearby can outweigh that state.", "The rest of the states lies in shells that aren't named, such as most elements' outer s, or in no orbital, as between the atoms. Most metals' empty p shells aren't projected on, so their neighbours' counts and shares take in part of that weight.", "The d shell of La is wide enough to take in part of the neighbours' states, so its weight in the filled states can be too high.", "The f shell of La is empty in the free atom, so its count is mixed in from other states, and its weight in the filled states depends much on the projection.", "r²SCAN puts the empty f levels of La too low, so their share of the lowest empty states can be too high.", "The remaining notes are on the crystal's structure and ground state.", "The gap in r²SCAN is typically 20 to 30% too narrow, by our tests."], "caution": "The crystal's structure or ground state is in some doubt; see the notes after the results.", "values": {"filled_shells": {"La 5d": {"electrons_per_atom": 1.1, "centre_eV": -2.17, "lower_mark_eV": -3.3, "upper_mark_eV": -0.8}, "La 4f": {"electrons_per_atom": 0.2, "centre_eV": -1.15, "lower_mark_eV": -2.6, "upper_mark_eV": -0.3}, "Zr 4d": {"electrons_per_atom": 1.7, "centre_eV": -2.56, "lower_mark_eV": -3.4, "upper_mark_eV": -1.2}, "O 2p": {"electrons_per_atom": 4.8, "centre_eV": -1.59, "lower_mark_eV": -3.1, "upper_mark_eV": -0.3}}, "shares_within_0.3_eV_of_the_valence_band_top_percent": {"O 2p": 92, "La 4f": 2, "La 5d": 2, "Zr 4d": 1, "the rest": 3}, "shares_within_0.3_eV_of_the_conduction_band_bottom_percent": {"Zr 4d": 57, "La 5d": 18, "La 4f": 10, "O 2p": 8, "the rest": 7}, "shares_of_the_highest_filled_state_percent": {"O 2p": 92, "La 5d": 2, "La 4f": 2, "Zr 4d": 1, "the rest": 3}, "shares_of_the_lowest_empty_state_percent": {"Zr 4d": 57, "La 5d": 13, "La 4f": 8, "O 2p": 6, "the rest": 16}}, "structure": {"cell": {"a": 6.545, "b": 6.63, "c": 6.856, "alpha": 99.53, "beta": 97.07, "gamma": 100.71}, "sites": [["La", "2i", 0.2941, 0.1359, 0.6011], ["La", "2i", 0.3801, 0.701, 0.871], ["Zr", "1a", 0, 0, 0], ["Zr", "2i", 0.1546, 0.5958, 0.3372], ["O", "2i", 0.006, 0.3111, 0.1427], ["O", "2i", 0.0803, 0.8875, 0.2807], ["O", "2i", 0.1611, 0.4363, 0.5769], ["O", "2i", 0.3059, 0.0599, 0.9381], ["O", "2i", 0.3943, 0.8055, 0.5568], ["O", "2i", 0.4108, 0.5848, 0.1891]], "relaxed_in": "r²SCAN", "starting_structure": "a guess, made by putting other elements into another crystal's structure, and relaxing or resizing it with learned potentials"}, "ground_state": {"method": "r²SCAN", "program": "our DFT code", "energy_above_hull_meV_per_atom": 41, "magnetic_order": "none"}, "notes_on_the_results": {"notes": ["The remaining notes are on the crystal's structure and ground state.", "Learned potentials relaxed some other structures of this formula and put them higher, and DFT didn't calculate them, so one may still be lower."]}, "run_times": {"this_property": ["Our DFT code, r²SCAN single point with density of states (19 atoms, 4×4×4 k-mesh, 9×9×9 k-mesh for the density of states): 47 s on 16 vCPUs (AMD EPYC)."]}}